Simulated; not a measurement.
{"property": "segregation of a dopant, solute or vacancy to a planar fault", "host": "InN", "host_structure": "wurtzite", "fault": "I1 stacking fault on (0 0 0 1)", "guest": "Ca on a site of In, at a charge of −1", "series": ["Guests on sites of In at the I1 stacking fault on (0 0 0 1) in wurtzite InN"], "definition": "A segregation energy is that of the cell with the guest at a site, less that with it at the reference, 12.5 Å from the fault's middle. A negative one means that the fault binds the guest. The cell has a uniform background of opposite charge, and no free carriers. The record is for this charge alone, which needn't be the stable one. The fault is polar: in r²SCAN an electron's potential energy steps by −0.099 eV across it, as the height rises towards the cation face. So a negative guest lies 0.099 eV higher anywhere below the fault, until free carriers screen the step. Its energies are shifted to count from the crystal on the other side, with the repeated cell's own field taken out. Every method takes r²SCAN's step, so they agree more than they otherwise would.", "method": "r²SCAN, with plane waves and PAW, in a fixed periodic cell of 216 sites, in which the faults lie 26 Å apart and the guest 12.3 Å from its images. The learned potential PET-MAD, which knows no charge, relaxed 24 starts, with the guest or its neighbours pushed off each site. r²SCAN relaxed every atom, from each ideal site, shaken and without symmetry. The plane waves faded out smoothly about a cutoff of 510 eV, with Gaussian smearing of 0.01 eV, and energies are taken to zero width. The k-mesh was 2×2×1, shifted off Γ. The DFT code's search for lower electronic states ran on each final structure, and included magnetic ones. HSE06 and PBEsol repeated the main sites as single points on r²SCAN's structures, at 480 and 480 eV. The structures were scaled by 0.998 for PBEsol, which brings the pure host to that functional's own volume. There is no spin–orbit coupling, and no vibration or temperature. Neighbours are listed out to 2.64 Å, or to 1.22 times the nearest one's distance if that is more.", "known_errors": "No segregation energy has been checked against a measurement. Wider or longer cells moved ten guests' energies by 0.003 eV (3%) on average, and at most by 0.019. A search with about three times the starts, and harder shakes, changed one of 32 cases drawn at random by over 0.01 eV: an interstitial H, by 0.08. None of those guests had a lone pair.", "segregation_energy_on_the_site_nearest_the_fault's_middle_eV": {"r2SCAN": 0.072, "HSE06": 0.07, "PBEsol": 0.077}, "agreement": "The methods agree on the sign. They span 0.007, or 10% of their mean size.", "lowest_site_near_the_fault": {"height_ang": 4.65, "segregation_energy_eV": {"r2SCAN": 0.0, "HSE06": -0.004, "PBEsol": 0.003}}, "sites": [{"height_ang": -1.09, "segregation_energy_eV": {"r2SCAN": 0.072, "HSE06": 0.07, "PBEsol": 0.077}, "r2SCAN": {"without_the_guest": {"stacking": "cubic", "neighbours_ang": "3 N at 2.163, 1 N at 2.176", "bader_charge_e": 1.55}, "neighbours_ang": "3 N at 2.300, 1 N at 2.331", "move_off_the_site_ang": 0.01, "bader_charge_e": 1.47, "gap_on_a_mesh_that_misses_the_band_edges_eV": 1.0}}, {"height_ang": 1.78, "segregation_energy_eV": {"r2SCAN": 0.061, "HSE06": 0.056, "PBEsol": 0.059}, "r2SCAN": {"without_the_guest": {"stacking": "hexagonal", "neighbours_ang": "3 N at 2.164, 1 N at 2.170", "bader_charge_e": 1.54}, "neighbours_ang": "3 N at 2.297, 1 N at 2.313", "move_off_the_site_ang": 0.02, "bader_charge_e": 1.47, "gap_on_a_mesh_that_misses_the_band_edges_eV": 1.04}}, {"height_ang": -3.95, "segregation_energy_eV": {"r2SCAN": 0.113}, "r2SCAN": {"without_the_guest": {"stacking": "hexagonal", "neighbours_ang": "3 N at 2.162, 1 N at 2.169", "bader_charge_e": 1.55}, "neighbours_ang": "3 N at 2.297, 1 N at 2.317", "move_off_the_site_ang": 0.03, "bader_charge_e": 1.47, "gap_on_a_mesh_that_misses_the_band_edges_eV": 0.98}}, {"height_ang": 4.65, "segregation_energy_eV": {"r2SCAN": 0.0, "HSE06": -0.004, "PBEsol": 0.003}, "r2SCAN": {"without_the_guest": {"stacking": "hexagonal", "neighbours_ang": "3 N at 2.162, 1 N at 2.170", "bader_charge_e": 1.55}, "neighbours_ang": "3 N at 2.298, 1 N at 2.322", "move_off_the_site_ang": 0.02, "bader_charge_e": 1.47, "gap_on_a_mesh_that_misses_the_band_edges_eV": 1.05}}, {"height_ang": 10.37, "segregation_energy_eV": {"r2SCAN": 0.0}, "r2SCAN": {"without_the_guest": {"stacking": "hexagonal", "neighbours_ang": "3 N at 2.162, 1 N at 2.170", "bader_charge_e": 1.55}, "neighbours_ang": "3 N at 2.298, 1 N at 2.322", "move_off_the_site_ang": 0.02, "bader_charge_e": 1.47, "gap_on_a_mesh_that_misses_the_band_edges_eV": 1.02}}, {"height_ang": -12.54, "role": "the reference", "stands_at_eV": 0.099, "r2SCAN": {"without_the_guest": {"stacking": "hexagonal", "neighbours_ang": "3 N at 2.162, 1 N at 2.170", "bader_charge_e": 1.55}, "neighbours_ang": "3 N at 2.298, 1 N at 2.322", "move_off_the_site_ang": 0.02, "bader_charge_e": 1.47, "gap_on_a_mesh_that_misses_the_band_edges_eV": 1.0}}], "clean_fault_r2SCAN": {"energy_mJ_per_m2": 40.8, "expansion_along_the_normal_ang": 0.02, "volume_for_each_site_ang3": 15.6}, "perfect_crystal_r2SCAN": {"space_group": "P6_3mc (186)", "unstrained_cell_to_which_the_indices_refer": {"a_ang": 3.548, "b_ang": 3.548, "c_ang": 5.722, "alpha": 90.0, "beta": 90.0, "gamma": 120.0}, "bulk_modulus_at_fixed_shape_and_sites_GPa": 140, "unstrained_gap_eV": 0.08}, "structures_r2SCAN": {"about": "The atoms are those nearest the guest, in Å from it, with z along the fault's normal.", "cell_ang": [[10.643, -6.145, 0.0], [0.0, 12.289, 0.0], [-1.774, 1.024, 25.769]], "at_a_height_of_-1.09_ang": ["Ca 0.000 0.000 0.000", "N -1.891 -1.092 -0.721", "N 1.891 -1.092 -0.721", "N 0.000 2.184 -0.721", "N 0.000 0.000 2.331", "In 1.796 -1.037 -2.843", "In 0.000 2.073 -2.843", "In -1.796 -1.037 -2.843", "N 0.000 0.000 -3.520", "In 0.000 -2.045 2.903", "In 1.771 1.022 2.903", "In -1.771 1.022 2.903", "In 1.770 3.091 0.008", "In 3.562 -0.013 0.008", "In -1.792 -3.078 0.008", "In 1.792 -3.078 0.008", "In -3.562 -0.013 0.008", "In -1.770 3.091 0.008"], "at_the_reference": ["Ca 0.000 0.000 0.000", "N -1.891 -1.092 -0.714", "N 1.892 -1.092 -0.714", "N 0.000 2.184 -0.714", "N 0.000 0.000 2.322", "In -1.795 -1.037 -2.836", "In 1.795 -1.037 -2.836", "N 0.000 0.000 -3.513", "In 0.000 2.073 -2.836", "In -1.770 -1.022 2.891", "In 1.770 -1.022 2.891", "In 0.000 2.044 2.891", "In 1.767 3.093 0.012", "In 3.563 -0.016 0.012", "In -1.795 -3.077 0.012", "In 1.795 -3.077 0.012", "In -3.563 -0.016 0.012", "In -1.767 3.093 0.012"]}, "run_times": ["r²SCAN relaxation of the perfect crystal, in the DFT code (4 atoms): 14 s on 8 vCPUs (AMD EPYC).", "r²SCAN relaxation of a fault, with single points of it and of the perfect crystal, in the DFT code, 2 runs (18 to 34 atoms): 140 to 239 s each on 16 vCPUs (AMD EPYC, Intel Xeon).", "a search of a guest's sites and forms on the learned potential PET-MAD (216 atoms): 88 s on 16 vCPUs (Intel Xeon).", "r²SCAN runs of the wide cell without a guest, in the DFT code, 2 runs (216 atoms): 41 to 761 s each on 16 vCPUs (Intel Xeon).", "r²SCAN relaxation and single point of a guest at one site, in the DFT code, 6 runs (216 atoms): 467 to 860 s each on 16 vCPUs (AMD EPYC, Intel Xeon, Intel Xeon 6975P-C).", "HSE06 single points on r²SCAN's structures, in the DFT code (216 atoms): 2,495 s on 32 vCPUs (AMD EPYC).", "PBEsol search for the perfect crystal's volume, in the DFT code (4 atoms): 5 s on 8 vCPUs (AMD EPYC).", "PBEsol single points on r²SCAN's structures, in the DFT code, 4 runs (216 atoms): 250 to 534 s each on 16 vCPUs (AMD EPYC, AMD EPYC 9755)."]}